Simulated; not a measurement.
{"property": "local vibrational modes of a defect", "host": "β-Si₃N₄", "formula": "Si3N4", "defect": "an interstitial N", "symbol": "N_i", "charge": "-3", "space_group_of_the_host": "P6_3/m", "series": ["Local modes of an interstitial atom in β-Si₃N₄", "Local modes of N_i in β-Si₃N₄, by charge", "Local modes of N_i(-3) across hosts"], "method": "Every value is calculated by DFT, and not measured, in the plane-wave PAW program VASP 6.6.1, and is in the meta-GGA r²SCAN unless it's under another method's name. The cell has 84 sites, on the lattice of r²SCAN in our DFT code, with one mean-value k-point, a cutoff of 500 eV and the PAW files N_GW_new and Si. Its charge has a uniform background, and its forces no correction for that. Each run began with a rough one in PBEsol, from neutral atoms, whose mismatch in charge can set off a BRMIX warning there. The form and spin that it starts from were the lowest at this charge in HSE06, in a search of many sites, shapes and spins in our DFT code, in which this charge is stable for some Fermi levels. That leaves out states whose carrier spreads into the host's bands. Such a search misses a lower form in about 4% of cases. r²SCAN relaxed that start, and moved the light atom (N#1) by ±0.02 Å along three axes. The other force constants began as the perfect supercell's in r²SCAN, with guessed springs for new bonds. Those that a local mode needs were then calculated, by further moves along it, until at least 95% of it lay along calculated moves. That analysis is by our own code. To compare methods, the screened hybrid HSE06 and the GGAs PBEsol and RPBE were each set to relax the defect in that cell, and to move one light atom there along its stiffest axis. All keep that one lattice. Each method's own would change its values. There is no dispersion term, spin–orbit coupling, temperature or zero-point expansion of the lattice.", "lab_check": "For modes of heavier atoms, r²SCAN passed a check against 45 measured lines in semiconductors, with none in an oxide. It found no mode for one. Its harmonic values of the rest were 2.0% off on average and 9% at worst, and its changes between defects in one host were 8% off, with the right sign in 269 of the 270 that were over 3%. HSE06 was about 2% off, and PBEsol and RPBE 3 to 4% too low. Over both H and heavier atoms, 45 isotope shifts were 4.6% off. Most of the measured lines were read in abstracts, reviews and tables, and no mode in a gap of the host's bands was among them.", "known_error": "In 95 defects in oxides, nitrides and other crystals with wide gaps, a cell of about twice this size changed local modes by 0.5% on average and 2.6% at most, but for one that relaxed otherwise. A 2×2×2 k-mesh changed those of about 120 defects by 0.2% on average and 3% at most. Harder PAW files at 950 eV changed 115 defects' modes by 0.5% on average and 7% at most. Moving every atom changed three defects' by at most 0.2%. A mode near a band's edge can count as local in one cell and not in another, and one can be missed if it's weakly localised, above all in a gap, or if it lies mostly on a displaced neighbour. Under 1,000 cm⁻¹ HSE06's values, which come from its forces, are now and then rough. ", "definitions": "A local mode here lies outside the perfect crystal's phonon bands (over 1% above their top, or in a gap and 2.5% clear of them), and has at least 30% of its kinetic energy on the light atoms and their neighbours. The defect's other atoms may have modes of their own, which are given apart, and only where they were calculated and lie over 2% above the bands. The point group is that of the atoms within about 3 Å of the defect, to 0.05 Å. Modes that it makes degenerate are given as one, at their mean, since the cell's shape and its k-points can split them, and can lower the point group too. Wavenumbers are harmonic unless they're called anharmonic, and are for each element's commonest isotope. Whether a mode shows in infrared absorption or Raman scattering isn't calculated. A light atom's force constants and own wavenumbers are with every other atom held, along its three principal axes, and aren't lines of a spectrum. Its quartiles are those of the wavenumbers among which its kinetic energy along that axis is shared once all atoms move. Inside the host's bands these are rough, since they rest mostly on the perfect crystal's force constants, and are no sharp lines. A small v is a vacancy.", "structure_in_r²SCAN": {"shape": "One N lies between the sites, with 3 Si at 1.74 Å. Of the host's other atoms, these have drawn apart: Si–N from 1.73 to 2.69 Å, Si–N from 1.73 to 2.69 Å and Si–N from 1.73 to 2.69 Å.", "point_group": "C3h", "atoms_Å": {"N#1": "0.000 0.000 0.000", "Si#2": "1.592 -0.704 -0.005", "Si#3": "-1.406 -1.027 -0.005", "Si#4": "-0.186 1.731 -0.005"}, "largest_force_left_eV/Å": 0.006}, "electrons_in_r²SCAN": {"net_spin_μB": 0, "least_gap_within_one_spin_at_the_k_point_eV": 4.54, "energies_of_other_net_spins_above_it_unrelaxed_eV": {"2 μB": 4.68}}, "top_of_the_host's_phonon_bands_in_r²SCAN": "1121 cm⁻¹, from the force constants of a perfect cell of 168 sites. Those lack the long-range field of the longest longitudinal optical waves, which may lie higher, or in a gap. Without that field a gap among the optical bands can also close, and a mode in it then isn't listed.", "local_modes": "In r²SCAN none was found about N#1, whose motion is shared among the host's own modes, or only weakly localised.", "light_atoms_in_r²SCAN": [{"atom": "N#1", "neighbours_Å": {"Si#2": 1.74, "Si#4": 1.741, "Si#3": 1.741}, "principal_axes": [{"axis": "-0.85 0.53 0.00", "force_constant_eV/Å²": 41.2, "own_wavenumber_cm⁻¹": 895, "quartiles_cm⁻¹": [880, 940, 980]}, {"axis": "0.53 0.85 0.00", "force_constant_eV/Å²": 41.2, "own_wavenumber_cm⁻¹": 894, "quartiles_cm⁻¹": [880, 940, 980]}, {"axis": "0.00 0.00 1.00", "force_constant_eV/Å²": 9.33, "own_wavenumber_cm⁻¹": 426, "quartiles_cm⁻¹": [270, 400, 500]}]}], "own_wavenumber_of_N#1_along_its_stiffest_axis": {"by_method_cm⁻¹": {"r²SCAN": 895, "HSE06": 903, "PBEsol": 852, "RPBE": 858, "r²SCAN on a shifted 2×2×2 k-mesh": 895}, "methods'_range_as_%_of_their_mean": 5.8}, "bonds_by_method_Å": {"mean from N#1 to Si#2, Si#4 and Si#3": {"r²SCAN": 1.741, "HSE06": 1.739, "PBEsol": 1.759, "RPBE": 1.758, "r²SCAN on a shifted 2×2×2 k-mesh": 1.741}}, "host_crystal": {"primitive_cell_Å": ["0.0000 0.0000 -2.9061", "3.8027 -6.5865 0.0000", "-7.6055 0.0000 0.0000"], "supercell_matrices": {"84 sites": [[2, 1, 0], [2, -1, -1], [-2, 0, -1]]}}, "run_times": ["r²SCAN relaxation, force constants and local modes, in VASP, in the small cell (85 atoms): 855 s on 16 vCPUs (Intel Xeon).", "HSE06 relaxation and displacements, in VASP, in the small cell (85 atoms): 797 s on 16 vCPUs (AMD EPYC).", "PBEsol relaxation and displacements, in VASP, in the small cell (85 atoms): 200 s on 16 vCPUs (AMD EPYC).", "RPBE relaxation and displacements, in VASP, in the small cell (85 atoms): 224 s on 16 vCPUs (Intel Xeon).", "r²SCAN relaxation and displacements, in VASP, in the small cell, on a 2×2×2 k-mesh (85 atoms): 773 s on 16 vCPUs (Intel Xeon).", "r²SCAN single point at another spin, in VASP, in the small cell (85 atoms): 143 s on 16 vCPUs (Intel Xeon)."]}